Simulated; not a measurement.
{"formula": "La2CuAs3O", "space_group": "Pnma", "property": "Bader charges", "method": {"name": "r²SCAN, with Bader's analysis of the density", "program": "our DFT code", "known_error": "In our tests on over 100 crystals, our DFT code's and VASP's mean charges of an element differed by 0.01 e in the median, and by about 0.3 e at most, in perchlorates, where our DFT code's match a calculation with all the electrons."}, "notes": ["Sites are numbered by element in the order of the structure's list, and are given only where an element's atoms differ by 0.05 e or more.", "A Bader charge is not an oxidation state: in a salt it's usually smaller, and in an alloy it also counts how the atoms share the space.", "Our own script averages the atoms' charges, and gives any maximum of the density on a bond between two like atoms of a non-metal or metalloid to those atoms.", "Electrons between the atoms, as in an electride, count as an atom's unless the density has a maximum there."], "values": {"mean_charges_e": {"La": 1.8, "Cu": 0.11, "As": -0.78, "O": -1.36}, "charges_of_unlike_sites_e": {"La1": 1.99, "La2": 1.6, "As1": -0.62, "As2": -1.11, "As3": -0.62}, "mean_basin_volumes_Å3": {"La": 21.0, "Cu": 13.4, "As": 26.2, "O": 15.0}}, "structure": {"cell": {"a": 35.881, "b": 4.042, "c": 4.114}, "sites": [["La", "4c", 0.0343, 0.25, 0.2492], ["La", "4c", 0.3231, 0.25, 0.174], ["Cu", "4c", 0.25, 0.25, 0.6723], ["As", "4c", 0.106, 0.25, 0.7556], ["As", "4c", 0.2093, 0.25, 0.1722], ["As", "4c", 0.3917, 0.25, 0.6422], ["O", "4c", 0.0002, 0.25, 0.7494]], "relaxed_in": "r²SCAN", "starting_structure": "a guess, made by putting other elements into another crystal's structure, and relaxing or resizing it with learned potentials"}, "ground_state": {"method": "r²SCAN", "program": "our DFT code", "energy_above_hull_meV_per_atom": 0, "magnetic_order": "none"}, "run_times": {"this_property": ["Our DFT code, r²SCAN single point with Bader charges (28 atoms, 144 k-points): 67 s on 16 vCPUs (Intel Xeon)."]}}